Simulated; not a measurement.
{"formula": "Ti10CuSb5", "space_group": "I422", "property": "Bader charges", "method": {"name": "r²SCAN, with Bader's analysis of the density", "program": "our DFT code", "known_error": "In our tests on over 100 crystals, our DFT code's and VASP's mean charges of an element differed by 0.01 e in the median, and by about 0.3 e at most, in perchlorates, where our DFT code's match a calculation with all the electrons."}, "notes": ["Sites are numbered by element in the order of the structure's list, and are given only where an element's atoms differ by 0.05 e or more.", "A Bader charge is not an oxidation state: in a salt it's usually smaller, and in an alloy it also counts how the atoms share the space.", "Our own script averages the atoms' charges, and gives any maximum of the density on a bond between two like atoms of a non-metal or metalloid to those atoms.", "Electrons between the atoms, as in an electride, count as an atom's unless the density has a maximum there.", "The values leave out spin–orbit coupling."], "structure": {"cell": {"a": 10.471, "c": 5.216}, "sites": [["Ti", "4c", 0, 0.5, 0], ["Ti", "16k", 0.0758, 0.2212, 0.2427], ["Cu", "2a", 0, 0, 0], ["Sb", "2b", 0, 0, 0.5], ["Sb", "8j", 0.1636, 0.6636, 0.25]], "relaxed_in": "r²SCAN", "starting_structure": "a guess, made by putting other elements into another crystal's structure, and relaxing or resizing it with learned potentials"}, "values": {"mean_charges_e": {"Ti": 0.97, "Cu": -1.3, "Sb": -1.68}, "charges_of_unlike_sites_e": {"Ti1": 0.83, "Ti2": 1.0, "Sb1": -1.47, "Sb2": -1.73}, "mean_basin_volumes_Å3": {"Ti": 12.8, "Cu": 18.5, "Sb": 28.0}}, "ground_state": {"method": "r²SCAN", "program": "our DFT code", "energy_above_hull_meV_per_atom": 0, "magnetic_order": "none"}, "run_times": {"this_property": ["Our DFT code, r²SCAN single point with Bader charges (16 atoms, 320 k-points): 75 s on 4 vCPUs (AMD EPYC)."]}}